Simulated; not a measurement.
{"series": "Wet etching by HF₂⁻, with 3 further water molecules: MF₂(H₂O)–NHM(OH)₂(H₂O)", "what_changes": "the element M", "about": "These values are gathered from the members' own records, and the series may have further members that aren't given here. A pair of members is compared in the methods that have both. The methods disagree on it if two put it in opposite orders, each by more than any stated margin, and it's otherwise too close to tell if one is within that margin. Signs are counted likewise. A percentage is null where the mean size is within the margin. Agreement between methods doesn't show that they're right.", "quantities": [{"quantity": "the free-energy barrier at 25 °C, in kJ/mol, as the largest rise from the separate reactants, their complex or an intermediate", "methods_and_checks": ["Each cluster is a free molecule, whose name gives the bond that breaks after a dash, or as atoms 1 and 2 of its SMILES, and one step's rate isn't a film's etch rate. The functionals' values are def2-TZVPD single points by PySCF 2.15.1, in SMD water unless another continuum is named, on B3LYP-D4's structures, which a learned potential proposed, and with B3LYP-D4's vibrations. Any CCSD(T) is Psi4 1.11's DLPNO, with MP2's correction to the basis limit and ωB97M-V's solvation. The separate reactants are the cluster alone, and the etchant with its waters, each at 1 mol/L but for water, which is pure. Every method's barrier is along the path whose top is the lowest found by ωB97M-V, though it may start from a minimum beside that path, and every method's highest free energy is on that same path, which needn't be the lowest by the other methods. These calculations missed their check against measurements. ωB97M-V's barriers are 13 kJ/mol (17%) off on average for molecules in water, and order 49 of 53 clearly different pairs rightly, but its differences are about as far off as the measured ones are large. Against films' etch rates it's 27 kJ/mol (30%) off for Si, Ge and their compounds, and 44 (54%) too low for metals' oxides. It orders only 24 of 35 clear pairs of films rightly, and wrongly makes nitride faster than silica in dilute HF, and Ge slower than Si in H₂O₂.", "A metal starts with at most four neighbours here, fewer than it has in many solids, and so may react far more easily than its film. Its levels include its uptake of water, which is taken to be fast, so they aren't like for like with a nonmetal's. It can take up only the case's own few waters, which it shares with any second metal, so it may still have too few."], "members": [{"member": "AlF₂(H₂O)–NHAl(OH)₂(H₂O)", "note": "Binding first. The cluster's form has NH₂(Al)(Al) and OH(Al) in place of the named form's NH(Al)(Al) and OH₂(Al), since none was found that is clearly lower by ωB97M-V.", "ωB97M-V": 35.4, "PBE0-D3(BJ)": 35.4, "r²SCAN-D4": 34.9, "LC-ωPBE-D3(BJ)": 37.6, "ωB97M-V in C-PCM": 43.6}, {"member": "GaF₂(H₂O)–NHGa(OH)₂(H₂O)", "note": "Binding first. The cluster's form has NH₂(Ga)(Ga) and OH(Ga) in place of the named form's NH(Ga)(Ga) and OH₂(Ga), since none was found that is clearly lower by ωB97M-V. Its record lists a doubt.", "ωB97M-V": 56.5, "PBE0-D3(BJ)": 64.4, "r²SCAN-D4": 60.4, "LC-ωPBE-D3(BJ)": 60.6, "ωB97M-V in C-PCM": 44.1}, {"member": "InF₂(H₂O)–NHIn(OH)₂(H₂O)", "note": "Binding first. The cluster's form has NH₂(In)(In) and OH(In) in place of the named form's NH(In)(In) and OH₂(In), since none was found that is clearly lower by ωB97M-V.", "ωB97M-V": 74.5, "PBE0-D3(BJ)": 66.9, "r²SCAN-D4": 68.6, "LC-ωPBE-D3(BJ)": 74.2, "ωB97M-V in C-PCM": 74.4}, {"member": "ScF₂(H₂O)–NHSc(OH)₂(H₂O)", "note": "Binding first. The cluster's form has NH₂(Sc)(Sc) and OH(Sc) in place of the named form's NH(Sc)(Sc) and OH₂(Sc), since none was found that is clearly lower by ωB97M-V.", "ωB97M-V": 47.4, "PBE0-D3(BJ)": 35.7, "r²SCAN-D4": 33.2, "LC-ωPBE-D3(BJ)": 43.6, "ωB97M-V in C-PCM": 49.7}], "agreement": {"margin": 4.0, "all methods": {"on_each_member's_sign": {"agree": 4, "disagree": 0}, "on_each_pair's_order": {"agree": 2, "disagree": 1, "too_close_to_tell": 3}}, "PBE0-D3(BJ) against ωB97M-V": {"on_each_member's_sign": {"agree": 4, "disagree": 0}, "on_each_pair's_order": {"agree": 4, "disagree": 0, "too_close_to_tell": 2}, "mean_difference": -2.85, "mean_absolute_difference_as_percent_of_the_mean_size": 12.7, "mean_absolute_difference_in_changes_between_members_as_percent_of_their_mean_size": 52.5}, "r²SCAN-D4 against ωB97M-V": {"on_each_member's_sign": {"agree": 4, "disagree": 0}, "on_each_pair's_order": {"agree": 5, "disagree": 0, "too_close_to_tell": 1}, "mean_difference": -4.18, "mean_absolute_difference_as_percent_of_the_mean_size": 11.5, "mean_absolute_difference_in_changes_between_members_as_percent_of_their_mean_size": 47.2}, "LC-ωPBE-D3(BJ) against ωB97M-V": {"on_each_member's_sign": {"agree": 4, "disagree": 0}, "on_each_pair's_order": {"agree": 6, "disagree": 0}, "mean_difference": 0.55, "mean_absolute_difference_as_percent_of_the_mean_size": 4.9, "mean_absolute_difference_in_changes_between_members_as_percent_of_their_mean_size": 20.7}, "ωB97M-V in C-PCM against ωB97M-V": {"on_each_member's_sign": {"agree": 4, "disagree": 0}, "on_each_pair's_order": {"agree": 4, "disagree": 1, "too_close_to_tell": 1}, "mean_difference": -0.5, "mean_absolute_difference_as_percent_of_the_mean_size": 10.8, "mean_absolute_difference_in_changes_between_members_as_percent_of_their_mean_size": 50.8}}}, {"quantity": "the path's highest free energy above the separate reactants at 25 °C, in kJ/mol", "methods_and_checks": ["Each cluster is a free molecule, whose name gives the bond that breaks after a dash, or as atoms 1 and 2 of its SMILES, and one step's rate isn't a film's etch rate. The functionals' values are def2-TZVPD single points by PySCF 2.15.1, in SMD water unless another continuum is named, on B3LYP-D4's structures, which a learned potential proposed, and with B3LYP-D4's vibrations. Any CCSD(T) is Psi4 1.11's DLPNO, with MP2's correction to the basis limit and ωB97M-V's solvation. The separate reactants are the cluster alone, and the etchant with its waters, each at 1 mol/L but for water, which is pure. Every method's barrier is along the path whose top is the lowest found by ωB97M-V, though it may start from a minimum beside that path, and every method's highest free energy is on that same path, which needn't be the lowest by the other methods. These calculations missed their check against measurements. ωB97M-V's barriers are 13 kJ/mol (17%) off on average for molecules in water, and order 49 of 53 clearly different pairs rightly, but its differences are about as far off as the measured ones are large. Against films' etch rates it's 27 kJ/mol (30%) off for Si, Ge and their compounds, and 44 (54%) too low for metals' oxides. It orders only 24 of 35 clear pairs of films rightly, and wrongly makes nitride faster than silica in dilute HF, and Ge slower than Si in H₂O₂.", "A metal starts with at most four neighbours here, fewer than it has in many solids, and so may react far more easily than its film. Its levels include its uptake of water, which is taken to be fast, so they aren't like for like with a nonmetal's. It can take up only the case's own few waters, which it shares with any second metal, so it may still have too few."], "members": [{"member": "AlF₂(H₂O)–NHAl(OH)₂(H₂O)", "ωB97M-V": 13.5, "PBE0-D3(BJ)": 23.3, "r²SCAN-D4": 1.8, "LC-ωPBE-D3(BJ)": 19.9, "ωB97M-V in C-PCM": -0.6}, {"member": "GaF₂(H₂O)–NHGa(OH)₂(H₂O)", "ωB97M-V": 28.7, "PBE0-D3(BJ)": 37.1, "r²SCAN-D4": 15.7, "LC-ωPBE-D3(BJ)": 45.6, "ωB97M-V in C-PCM": 27.1}, {"member": "InF₂(H₂O)–NHIn(OH)₂(H₂O)", "ωB97M-V": 1.5, "PBE0-D3(BJ)": 12.4, "r²SCAN-D4": -18.2, "LC-ωPBE-D3(BJ)": 16.4, "ωB97M-V in C-PCM": -34.3}, {"member": "ScF₂(H₂O)–NHSc(OH)₂(H₂O)", "ωB97M-V": -54.7, "PBE0-D3(BJ)": -33.6, "r²SCAN-D4": -58.0, "LC-ωPBE-D3(BJ)": -42.7, "ωB97M-V in C-PCM": -83.5}], "agreement": {"margin": 4.0, "all methods": {"on_each_member's_sign": {"agree": 2, "disagree": 1, "too_close_to_tell": 1}, "on_each_pair's_order": {"agree": 5, "disagree": 0, "too_close_to_tell": 1}}, "PBE0-D3(BJ) against ωB97M-V": {"on_each_member's_sign": {"agree": 3, "disagree": 0, "too_close_to_tell": 1}, "on_each_pair's_order": {"agree": 6, "disagree": 0}, "mean_difference": 12.6, "mean_absolute_difference_as_percent_of_the_mean_size": 51.0, "mean_absolute_difference_in_changes_between_members_as_percent_of_their_mean_size": 15.0}, "r²SCAN-D4 against ωB97M-V": {"on_each_member's_sign": {"agree": 2, "disagree": 0, "too_close_to_tell": 2}, "on_each_pair's_order": {"agree": 6, "disagree": 0}, "mean_difference": -11.9, "mean_absolute_difference_as_percent_of_the_mean_size": 48.5, "mean_absolute_difference_in_changes_between_members_as_percent_of_their_mean_size": 19.3}, "LC-ωPBE-D3(BJ) against ωB97M-V": {"on_each_member's_sign": {"agree": 3, "disagree": 0, "too_close_to_tell": 1}, "on_each_pair's_order": {"agree": 5, "disagree": 0, "too_close_to_tell": 1}, "mean_difference": 12.6, "mean_absolute_difference_as_percent_of_the_mean_size": 51.0, "mean_absolute_difference_in_changes_between_members_as_percent_of_their_mean_size": 13.1}, "ωB97M-V in C-PCM against ωB97M-V": {"on_each_member's_sign": {"agree": 2, "disagree": 0, "too_close_to_tell": 2}, "on_each_pair's_order": {"agree": 6, "disagree": 0}, "mean_difference": -20.1, "mean_absolute_difference_as_percent_of_the_mean_size": 81.6, "mean_absolute_difference_in_changes_between_members_as_percent_of_their_mean_size": 44.7}}}]}